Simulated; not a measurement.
{"property": "segregation of a dopant, solute or vacancy to a planar fault", "host": "AlP", "host_structure": "zinc-blende", "fault": "intrinsic stacking fault on (1 1 1)", "guest": "Ga on a site of Al, neutral", "series": ["Guests on sites of Al at the intrinsic stacking fault on (1 1 1) in zinc-blende AlP"], "definition": "A segregation energy is that of the cell with the guest at a site, less that with it at the reference, 12.3 Å from the fault's middle. A negative one means that the fault binds the guest. The record is for this charge alone, which needn't be the stable one.", "method": "r²SCAN in VASP 6.6.1, with plane waves and PAW, in a fixed periodic cell of 192 sites, in which the faults lie 25 Å apart and the guest 13.4 Å from its images. The learned potential PET-MAD, which knows no charge, relaxed 24 starts, with the guest or its neighbours pushed off each site. r²SCAN relaxed every atom, from each ideal site, shaken and without symmetry. It took the PAW files P, Al and Ga_d, and our own optimiser moved the atoms. Any Bader charges are critic2's, on VASP's grid, and any moments are within the PAW spheres. The plane waves had a cutoff of 350 eV, with Gaussian smearing of 0.01 eV, and energies are taken to zero width. The k-mesh was 2×2×1, shifted off Γ. Each final structure was run with and without spin, unless it had closed shells and a gap of over 0.4 eV, and the lower state kept. HSE06 and PBEsol repeated the main sites as single points on r²SCAN's structures, at 350 and 350 eV. The structures were scaled by 1.000 for PBEsol, which brings the pure host to that functional's own volume. HSE06 began from r²SCAN's spin, at the one k-point (¼, ¼, ¼) and with a coarser grid for the orbitals, and its energies add r²SCAN's change from those to its own mesh and grid. There is no spin–orbit coupling, and no vibration or temperature. Neighbours are listed out to 2.89 Å, or to 1.22 times the nearest one's distance if that is more. The clean fault's and the perfect crystal's values are from smaller cells, with their own meshes and cutoffs.", "known_errors": "No segregation energy has been checked against a measurement. Wider or longer cells moved ten guests' energies by 0.003 eV (3%) on average, and at most by 0.019. A search with about three times the starts, and harder shakes, changed one of 32 cases drawn at random by over 0.01 eV: an interstitial H, by 0.08. None of those guests had a lone pair. Any checks and tests that are quoted were made in another program, our DFT code, on like cells. On 33 cases in semiconductors, the two programs' segregation energies differed on average by 0.005 eV (2%) in r²SCAN and 0.004 (2%) in HSE06, and at most by 0.04 of 1.5 eV.", "segregation_energy_on_the_site_nearest_the_fault's_middle_eV": {"r2SCAN": 0.009, "HSE06": 0.008, "PBEsol": 0.01}, "agreement": "Every method is within 0.01 of zero.", "lowest_site_near_the_fault": {"height_ang": -5.94, "segregation_energy_eV": {"r2SCAN": 0.001, "HSE06": 0.001, "PBEsol": 0.001}}, "sites": [{"height_ang": 0.4, "segregation_energy_eV": {"r2SCAN": 0.009, "HSE06": 0.008, "PBEsol": 0.01}, "r2SCAN": {"without_the_guest": {"stacking": "hexagonal", "neighbours_ang": "3 P at 2.371, 1 P at 2.377"}, "neighbours_ang": "4 P at 2.372", "move_off_the_site_ang": 0.01, "bader_charge_e": 0.9, "gap_on_a_mesh_that_misses_the_band_edges_eV": 2.22}}, {"height_ang": -2.77, "segregation_energy_eV": {"r2SCAN": 0.002, "HSE06": 0.0, "PBEsol": 0.002}, "r2SCAN": {"without_the_guest": {"stacking": "hexagonal", "neighbours_ang": "3 P at 2.371, 1 P at 2.377"}, "neighbours_ang": "3 P at 2.372, 1 P at 2.378", "move_off_the_site_ang": 0.0, "bader_charge_e": 0.9, "gap_on_a_mesh_that_misses_the_band_edges_eV": 2.23}}, {"height_ang": 3.56, "segregation_energy_eV": {"r2SCAN": 0.008}, "r2SCAN": {"without_the_guest": {"stacking": "cubic", "neighbours_ang": "4 P at 2.369"}, "neighbours_ang": "4 P at 2.369", "move_off_the_site_ang": 0.01, "bader_charge_e": 0.9, "gap_on_a_mesh_that_misses_the_band_edges_eV": 2.23}}, {"height_ang": -5.94, "segregation_energy_eV": {"r2SCAN": 0.001, "HSE06": 0.001, "PBEsol": 0.001}, "r2SCAN": {"without_the_guest": {"stacking": "cubic", "neighbours_ang": "4 P at 2.369"}, "neighbours_ang": "4 P at 2.370", "move_off_the_site_ang": 0.0, "bader_charge_e": 0.9, "gap_on_a_mesh_that_misses_the_band_edges_eV": 2.24}}, {"height_ang": 9.88, "segregation_energy_eV": {"r2SCAN": 0.0}, "r2SCAN": {"without_the_guest": {"stacking": "cubic", "neighbours_ang": "4 P at 2.369"}, "neighbours_ang": "4 P at 2.370", "move_off_the_site_ang": 0.0, "bader_charge_e": 0.9, "gap_on_a_mesh_that_misses_the_band_edges_eV": 2.24}}, {"height_ang": -12.26, "role": "the reference", "stands_at_eV": 0.0, "r2SCAN": {"without_the_guest": {"stacking": "cubic", "neighbours_ang": "4 P at 2.369"}, "neighbours_ang": "4 P at 2.371", "move_off_the_site_ang": 0.0, "bader_charge_e": 0.9, "gap_on_a_mesh_that_misses_the_band_edges_eV": 2.24}}], "change_in_the_fault's_energy_for_each_percent_of_those_sites_mJ_per_m2": {"about": "It's an estimate for dilute guests spread at random, with no segregation. One part sums the energies on the 4 atomic planes of Al nearest the fault, and is uncertain by about 0.2, from the reference alone. The other is from the fault's own stress, as each per cent changes the lattice by −0.004%, taken as alike along all axes.", "r2SCAN": 0.2, "its_parts": {"from_the_sites": 0.2, "from_the_lattice": 0.0}}, "relaxation_volume_at_the_reference_from_the_cell's_pressure_r2SCAN_ang3": -0.5, "clean_fault_r2SCAN": {"energy_mJ_per_m2": 22.9, "expansion_along_the_normal_ang": 0.022, "volume_for_each_site_ang3": 20.5}, "perfect_crystal_r2SCAN": {"space_group": "F-43m (216)", "unstrained_cell_to_which_the_indices_refer": {"a_ang": 5.472, "b_ang": 5.472, "c_ang": 5.472, "alpha": 90.0, "beta": 90.0, "gamma": 90.0}, "bulk_modulus_at_fixed_shape_and_sites_GPa": 91, "unstrained_gap_on_its_own_denser_mesh_eV": 1.92}, "structures_r2SCAN": {"about": "The atoms are those nearest the guest, in Å from it, with z along the fault's normal.", "cell_ang": [[11.608, -6.702, 0.0], [0.0, 13.404, 0.0], [0.0, 0.0, 25.297]], "at_a_height_of_0.4_ang": ["Ga 0.000 0.000 0.000", "P -1.933 -1.116 -0.802", "P 0.001 2.232 -0.802", "P 1.934 -1.115 -0.802", "P 0.001 0.000 2.373", "Al -1.935 -1.117 3.155", "Al 1.935 3.349 -0.008", "Al 0.002 2.235 3.155", "Al 1.937 -1.116 3.155", "Al -1.932 -3.349 -0.008", "Al 1.934 -3.349 -0.008", "Al -3.867 0.002 -0.008", "Al -1.933 3.349 -0.008", "Al 3.868 0.001 -0.008", "Al -1.933 -1.116 -3.178", "Al 1.933 -1.115 -3.179", "Al 0.001 2.232 -3.179", "P 0.000 0.000 -3.975"], "at_the_reference": ["Ga 0.000 0.000 0.000", "P 1.934 1.117 -0.791", "P 0.001 -2.234 -0.791", "P 0.001 -0.001 2.371", "P -1.935 1.118 -0.793", "Al 0.001 2.234 3.156", "Al -1.935 -1.117 3.156", "Al -3.867 0.000 -0.002", "Al 1.934 3.350 -0.001", "Al 3.868 0.000 -0.002", "Al -1.934 -3.349 -0.002", "Al 1.935 -1.117 3.157", "Al 1.936 -3.349 -0.001", "Al -1.933 3.350 -0.001", "Al 0.001 -2.231 -3.160", "Al 1.934 1.117 -3.160", "Al -1.933 1.117 -3.162"]}, "run_times": ["r²SCAN relaxation of the perfect crystal, in VASP (2 atoms): 87 s on 16 vCPUs (Intel Xeon).", "r²SCAN relaxation of a fault, with single points of it and of the perfect crystal, in VASP (16 atoms): 332 s on 32 vCPUs (AMD EPYC).", "a search of a guest's sites and forms on the learned potential PET-MAD (192 atoms): 78 s on 16 vCPUs (AMD EPYC).", "r²SCAN runs of the wide cell without a guest, in VASP, 2 runs (192 atoms): 538 to 2,170 s each on 32 vCPUs (AMD EPYC, Intel Xeon).", "r²SCAN relaxation and single point of a guest at one site, in VASP, 6 runs (192 atoms): 1,459 to 3,041 s each on 32 vCPUs (AMD EPYC).", "HSE06 single points on r²SCAN's structures, in VASP, 4 runs (192 atoms): 953 to 1,707 s each on 32 vCPUs (AMD EPYC).", "PBEsol search for the perfect crystal's volume, in VASP (2 atoms): 7 s on 16 vCPUs (Intel Xeon).", "PBEsol single points on r²SCAN's structures, in VASP, 4 runs (192 atoms): 192 to 261 s each on 32 vCPUs (AMD EPYC, Intel Xeon)."]}